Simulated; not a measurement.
{"material": "P2₁/c La₂Si₂O₇(011) on P4/nmm BiOF(001)", "family": "junctions of semiconductors and insulators", "design": {"substrate": "BiOF", "film": "La2Si2O7", "fit": 1}, "method": "One abrupt interface between two stoichiometric slabs in vacuum, at 0 K, with the film strained to the substrate. Indices are on the axes of each space group's standard setting. Each crystal was relaxed beforehand in r²SCAN+rVV10 in VASP. The learned potential PET-MAD ranked its faces and endings, and with D3 chose the arrangement, and but for magnetic metals and some other magnets set the film's thinning and inner displacements and each slab's far face, which DFT holds as they are. r²SCAN+rVV10 in our DFT code (PAW, 480 eV, dipole correction) relaxed up to 6 Å on each side of the interface, and the same atoms of each slab alone, for up to three pairs of endings. The values are those of the pair with the highest work of separation less the cost of its two cuts, which is the potential's less what the bare slabs gain in DFT. Band edges are those of the unstrained bulk crystals in HSE06, plus any spin–orbit shift, lined up by the atoms' potentials in each slab's middle, and followed to the interface along any field there. The spin–orbit shifts of BiOF are HSE06's own, on that build. They're how far the whole zone's edges move, against the mean potential, when the coupling is turned on. The spin–orbit shifts of La₂Si₂O₇ are from r²SCAN in VASP.", "check_against_measurements": {"summary": "The valence offsets were compared with published measurements on 103 pairs, whatever face was measured, and the conduction offsets on 40, many of them derived from measured gaps. They were 0.91 and 0.93 eV off (root mean square). Half of the valence offsets were within 0.38 eV, but 19 missed by over 1 eV, and the worst by 3.9 eV. Sorted afterwards, those with a face that is said to be made neutral by a partly filled plane, or with a warning of a field, did no better than predicting no change, and those with a gap of over 6 eV were about 1.2 eV off. The work and the dipole are unchecked. About a fifth of the library was added after this comparison: most of its magnets, ordered alloys and semimetals, every crystal of over 24 atoms, and those with Pr, Nd or a noble gas.", "properties": {"valence offset": {"bar": "missed, with a mean error in a change of 0.92 eV, against a bar of 0.35 and 1.76 for predicting no change", "least_change_taken_as_resolved": "0.95 eV"}, "conduction offset": {"bar": "missed, with a mean error in a change of 0.70 eV, against a bar of 0.35 and 1.42 for predicting no change", "least_change_taken_as_resolved": "0.95 eV"}}}, "warnings": ["Only those faces of La₂Si₂O₇ that have small cells were tried, so it may have one of lower energy.", "Nothing tests how far the two crystals would react in time, or whether this interface could be grown. Other faces, endings or oxygen contents can give very different values."], "caution": "Some of these results are doubtful; see the notes after them.", "substrate": {"formula": "BiOF", "space_group": "P4/nmm", "lattice_lengths_A": [3.729, 3.729, 6.179], "face": "(001)", "cells_in_the_ending": 1, "outer_planes_before_relaxing": "F, Bi at 0.8 Å, O₂ at 2.1 Å", "on_the_relaxed_bare_face": "each element's outermost atom lies at a depth of 0.0 Å for F, 0.8 Å for Bi and 2.1 Å for O", "hse06_gap_eV": 4.09, "r2scan_rvv10_gap_without_spin_orbit_coupling_eV": 3.78, "spin_orbit_coupling_included": true, "bare_ionisation_energy_eV": 7.46, "bare_electron_affinity_eV": 3.38}, "film": {"formula": "La2Si2O7", "space_group": "P2_1/c", "lattice_lengths_A": [5.424, 8.746, 14.177], "face": "(011)", "cells_in_the_ending": 1, "outer_planes_before_relaxing": "La, La at 0.4 Å, O₂ at 0.9 Å, O₃ at 1.4 Å (the cut goes through a plane of La₂O, and leaves it partly filled, with La)", "on_the_relaxed_bare_face": "each element's outermost atom lies at a depth of 0.0 Å for La, 0.2 Å for O and 1.3 Å for Si", "note": "The lattice lengths are the unstrained crystal's, and the bare levels the strained film's.", "hse06_gap_eV": 6.95, "r2scan_rvv10_gap_without_spin_orbit_coupling_eV": 5.57, "spin_orbit_coupling_included": true, "bare_ionisation_energy_eV": 5.06, "bare_electron_affinity_eV": -1.88}, "fit": "1 cell of La₂Si₂O₇(011) on 6 of BiOF(001), with [100] along [110], in 83.4 Å² and 240 atoms; the film is strained by +0.3% and −2.8% in the plane and +0.9% along its normal", "values": {"valence_offset_eV": 1.52, "conduction_offset_eV": 4.38, "work_of_separation_J_per_m2": 0.58, "shortest_distance_across_A": 2.54, "interface_dipole_eV": -0.88, "alignment": "staggered (type II), with the lower conduction edge in BiOF and the higher valence edge in La₂Si₂O₇"}, "standard_errors": {}, "definitions": {"valence_offset_eV": "The film's valence edge less the substrate's.", "conduction_offset_eV": "The film's conduction edge less the substrate's.", "work_of_separation_J_per_m2": "The energy to part the interface into two relaxed slabs, with the film still strained.", "shortest_distance_across_A": "The shortest distance between an atom of the substrate and one of the film.", "interface_dipole_eV": "How far joining raises the film's levels against the substrate's, from where a common vacuum level puts them."}, "search": ["the learned potential PET-MAD, with D3's dispersion, relaxed 32 placings, and has a work of separation of 0.76 J/m² for this one", "BiOF ends, before relaxing and in one cell of its face, in F, Bi at 0.8 Å, O₂ at 2.1 Å", "La₂Si₂O₇ ends, before relaxing and in one cell of its face, in La, La at 0.4 Å, O₂ at 0.9 Å, O₃ at 1.4 Å (the cut goes through a plane of La₂O, and leaves it partly filled, with La)"], "other_endings": [], "bonding": "shortest distance across 2.54 Å (La–F, the film's atom first); contacts within 1.17 times their covalent radii and 0.7 Å of both atoms' shortest: La–F 6.0 per nm² at 2.54–2.91 Å", "structure": {"cell_A": [[3.729, 3.729, 0.0], [-11.187, 11.187, 0.0], [0.0, 0.0, 53.76]], "symbols": "F Bi O O Bi F F Bi O O Bi F F Bi O O Bi F F Bi O O Bi F F Bi O O Bi F F Bi O O Bi F F Bi O O Bi F F Bi O O Bi F F Bi O O Bi F F Bi O O Bi F F Bi O O Bi F F Bi O O Bi F F Bi O O Bi F F Bi O O Bi F F Bi O O Bi F F Bi O O Bi F F Bi O O Bi F F Bi O O Bi F La La O O O O O La O Si O O Si O Si Si O O O La O O O O La O O O Si Si O Si O O Si O La O O O O O La La La La O O O O O La O Si O O Si O Si Si O O O La O O O O La O O O Si Si O Si O O Si O La O O O O O La La La La O O O O O La O Si O O Si O Si Si O O O La O O O O La O O O Si Si O Si O O Si O La O O O O O La La", "substrate_atoms": 108, "positions_from_the_learned_potential_A": [[-5.46, 7.63, 6.84], [-7.56, 9.2, 7.66], [-3.74, 11.16, 8.97], [-5.61, 9.3, 8.97], [-5.64, 7.4, 10.26], [-7.41, 9.4, 11.13], [-5.59, 7.46, 13.01], [-7.46, 9.32, 13.86], [-7.46, 7.46, 15.16], [-5.59, 9.32, 15.16], [-5.59, 7.46, 16.46], [-7.46, 9.32, 17.31], [-5.52, 7.68, 19.24], [-7.39, 9.33, 20.03], [-7.42, 7.48, 21.37], [-5.57, 9.34, 21.35], [-5.58, 7.4, 22.59], [-7.93, 9.31, 23.69], [-5.46, 11.36, 6.84], [-7.56, 12.93, 7.66], [-7.47, 11.16, 8.97], [-5.61, 13.03, 8.97], [-5.64, 11.13, 10.26], [-7.41, 13.12, 11.13], [-5.59, 11.19, 13.01], [-7.46, 13.05, 13.86], [-7.46, 11.19, 15.16], [-5.59, 13.05, 15.16], [-5.59, 11.19, 16.46], [-7.46, 13.05, 17.31], [-5.49, 11.0, 19.24], [-7.49, 13.2, 20.05], [-7.44, 11.19, 21.34], [-9.31, 9.33, 21.32], [-5.58, 11.27, 22.62], [-7.11, 12.86, 23.51], [-1.73, 3.9, 6.84], [-3.83, 5.47, 7.66], [-0.02, 7.44, 8.97], [-1.88, 5.58, 8.97], [-1.91, 3.67, 10.26], [-3.68, 5.67, 11.13], [-1.86, 3.73, 13.01], [-3.73, 5.59, 13.86], [-3.73, 3.73, 15.16], [-1.86, 5.59, 15.16], [-1.86, 3.73, 16.46], [-3.73, 5.59, 17.31], [-1.86, 3.87, 19.29], [-3.66, 5.55, 20.06], [-0.02, 7.42, 21.37], [-1.89, 5.56, 21.41], [-1.93, 3.67, 22.74], [-3.94, 5.58, 23.44], [-1.73, 7.63, 6.84], [-3.83, 9.2, 7.66], [-3.74, 7.44, 8.97], [-1.88, 9.3, 8.97], [-1.91, 7.4, 10.26], [-3.68, 9.4, 11.13], [-1.86, 7.46, 13.01], [-3.73, 9.32, 13.86], [-3.73, 7.46, 15.16], [-1.86, 9.32, 15.16], [-1.86, 7.46, 16.46], [-3.73, 9.32, 17.31], [-1.79, 7.22, 19.26], [-3.81, 9.33, 20.0], [-3.7, 7.47, 21.34], [-5.57, 5.6, 21.32], [-1.89, 7.48, 22.63], [-3.1, 9.42, 23.68], [-9.19, 11.36, 6.84], [-0.1, 1.75, 7.66], [-7.47, 14.89, 8.97], [1.84, 1.85, 8.97], [-9.37, 11.13, 10.26], [0.05, 1.94, 11.13], [-9.32, 11.19, 13.01], [-0.0, 1.86, 13.86], [0.0, 0.0, 15.16], [1.86, 1.86, 15.16], [-9.32, 11.19, 16.46], [-0.0, 1.86, 17.31], [-9.55, 11.19, 19.29], [0.0, 1.87, 20.12], [-0.01, 0.04, 21.45], [1.87, 1.9, 21.4], [-9.26, 11.23, 22.57], [-0.6, 1.93, 23.83], [2.0, 3.9, 6.84], [-0.1, 5.47, 7.66], [-0.02, 3.71, 8.97], [1.84, 5.58, 8.97], [1.82, 3.67, 10.26], [0.05, 5.67, 11.13], [1.86, 3.73, 13.01], [-0.0, 5.59, 13.86], [-0.0, 3.73, 15.16], [1.86, 5.59, 15.16], [1.86, 3.73, 16.46], [-0.0, 5.59, 17.31], [2.02, 3.66, 19.3], [-0.09, 5.56, 20.09], [-0.04, 3.7, 21.48], [1.85, 5.59, 21.42], [1.78, 3.87, 22.79], [0.24, 5.48, 23.51], [-1.7, 6.2, 46.92], [-5.89, 10.5, 46.66], [-1.61, 3.95, 46.65], [0.45, 5.65, 46.3], [-8.2, 8.68, 46.4], [-7.48, 11.7, 45.98], [-1.21, 8.26, 46.25], [0.92, 3.3, 45.63], [-5.79, 8.52, 45.4], [-2.29, 2.96, 45.55], [-3.25, 6.32, 45.29], [-3.86, 10.19, 45.37], [-7.32, 8.05, 45.2], [-8.0, 14.12, 44.95], [-4.18, 5.02, 44.9], [-8.13, 12.52, 44.75], [-1.07, 2.19, 44.83], [-9.73, 12.33, 44.63], [-3.16, 3.81, 44.46], [-3.84, 8.32, 43.96], [-7.77, 8.44, 43.65], [-5.16, 5.37, 43.68], [1.01, 3.9, 43.5], [-7.4, 11.98, 43.38], [-0.23, 0.81, 43.01], [-0.99, 5.19, 42.42], [-5.5, 8.01, 42.25], [-2.99, 6.95, 42.14], [-7.12, 7.88, 42.27], [0.26, 4.19, 42.11], [-3.69, 10.03, 42.02], [-7.78, 12.24, 41.84], [-7.65, 13.83, 41.47], [-0.26, 2.84, 41.41], [-1.86, 6.08, 41.42], [-9.31, 11.87, 41.43], [-5.04, 5.67, 41.29], [1.38, 4.83, 41.13], [-7.55, 8.68, 40.94], [-6.73, 11.52, 40.86], [-0.95, 7.07, 40.51], [-2.68, 5.18, 40.31], [-5.32, 9.66, 40.14], [-9.27, 9.85, 39.96], [1.67, 2.7, 39.7], [-2.28, 2.88, 39.52], [-4.92, 7.36, 39.36], [-2.92, 9.2, 39.15], [-0.87, 1.02, 38.8], [-0.06, 3.87, 38.73], [-5.25, 11.45, 38.53], [-2.56, 6.87, 38.38], [-9.47, 11.87, 38.24], [-5.73, 6.47, 38.24], [-7.34, 9.71, 38.26], [-7.4, 13.63, 38.2], [0.18, 0.3, 37.82], [-0.15, 6.26, 37.67], [-7.88, 8.36, 37.54], [-0.47, 4.69, 37.41], [-4.58, 5.69, 37.43], [-2.08, 4.53, 37.33], [-6.63, 7.36, 37.24], [-7.32, 11.66, 36.72], [-0.14, 0.59, 36.26], [-4.96, 12.42, 36.19], [-2.36, 7.27, 36.13], [0.27, 4.17, 36.06], [-3.74, 4.31, 35.59], [-4.42, 8.61, 35.09], [-8.98, 11.44, 34.99], [-6.47, 10.27, 34.87], [-10.58, 11.27, 34.91], [-3.18, 7.6, 34.78], [-7.16, 13.43, 34.64], [-0.05, 4.47, 34.49], [0.08, 6.06, 34.12], [-3.72, 6.25, 34.06], [-5.32, 9.49, 34.07], [-1.58, 4.1, 34.08], [-8.49, 9.09, 33.94], [-2.07, 8.24, 33.79], [0.19, 0.91, 33.59], [1.0, 3.75, 33.51], [-4.4, 10.48, 33.16], [-6.14, 8.6, 32.96], [-8.77, 13.07, 32.8], [-1.54, 2.08, 32.61], [-1.78, 6.11, 32.36], [-5.73, 6.3, 32.17], [-8.37, 10.77, 32.01], [-6.38, 12.62, 31.81], [-4.33, 4.43, 31.46], [-3.51, 7.28, 31.38], [2.48, 3.68, 31.18], [-6.02, 10.28, 31.03], [-1.74, 4.1, 30.89], [-9.19, 9.87, 30.91], [0.36, 1.94, 30.9], [0.35, 5.85, 30.93], [-3.27, 3.7, 30.48], [-3.61, 9.64, 30.29], [-0.13, 0.58, 30.17], [-3.95, 8.07, 30.04], [-8.04, 8.99, 30.24], [-5.57, 7.97, 30.1], [-10.04, 10.78, 29.9], [0.4, 3.96, 29.29], [-3.69, 3.91, 28.94], [2.84, 4.54, 28.78], [-5.94, 10.74, 28.77], [-3.36, 7.41, 28.68], [-7.23, 7.7, 28.34], [-7.5, 12.41, 27.38], [-1.34, 3.64, 27.74], [1.24, 2.4, 27.64], [-2.94, 3.39, 27.57], [-6.69, 10.93, 27.37], [0.7, 5.51, 27.41], [-3.71, 7.97, 27.16], [-3.17, 9.48, 27.16], [-7.78, 9.77, 27.12], [-8.82, 13.08, 26.64], [-5.29, 7.77, 26.92], [-0.77, 1.59, 26.6], [-5.6, 11.17, 26.21], [-3.52, 4.12, 26.28], [-2.97, 7.21, 25.95], [3.03, 3.08, 25.76], [-9.52, 12.01, 25.65], [-5.0, 5.62, 25.76], [-9.55, 9.68, 25.67]], "relaxed_positions_A": [[-5.46, 7.63, 6.84], [-7.56, 9.2, 7.66], [-3.74, 11.16, 8.97], [-5.61, 9.3, 8.97], [-5.64, 7.4, 10.26], [-7.41, 9.4, 11.13], [-5.59, 7.46, 13.01], [-7.46, 9.32, 13.86], [-7.46, 7.46, 15.16], [-5.59, 9.32, 15.16], [-5.59, 7.46, 16.46], [-7.46, 9.32, 17.31], [-5.54, 7.56, 19.17], [-7.47, 9.34, 20.03], [-7.46, 7.47, 21.34], [-5.62, 9.32, 21.3], [-5.63, 7.42, 22.57], [-7.93, 9.28, 23.61], [-5.46, 11.36, 6.84], [-7.56, 12.93, 7.66], [-7.47, 11.16, 8.97], [-5.61, 13.03, 8.97], [-5.64, 11.13, 10.26], [-7.41, 13.12, 11.13], [-5.59, 11.19, 13.01], [-7.46, 13.05, 13.86], [-7.46, 11.19, 15.16], [-5.59, 13.05, 15.16], [-5.59, 11.19, 16.46], [-7.46, 13.05, 17.31], [-5.53, 11.09, 19.16], [-7.5, 13.18, 20.09], [-7.47, 11.19, 21.32], [-9.34, 9.32, 21.31], [-5.61, 11.24, 22.64], [-7.15, 12.83, 23.43], [-1.73, 3.9, 6.84], [-3.83, 5.47, 7.66], [-0.02, 7.44, 8.97], [-1.88, 5.58, 8.97], [-1.91, 3.67, 10.26], [-3.68, 5.67, 11.13], [-1.86, 3.73, 13.01], [-3.73, 5.59, 13.86], [-3.73, 3.73, 15.16], [-1.86, 5.59, 15.16], [-1.86, 3.73, 16.46], [-3.73, 5.59, 17.31], [-1.85, 3.78, 19.24], [-3.74, 5.54, 20.06], [-0.05, 7.44, 21.38], [-1.92, 5.58, 21.39], [-1.98, 3.68, 22.77], [-3.96, 5.63, 23.4], [-1.73, 7.63, 6.84], [-3.83, 9.2, 7.66], [-3.74, 7.44, 8.97], [-1.88, 9.3, 8.97], [-1.91, 7.4, 10.26], [-3.68, 9.4, 11.13], [-1.86, 7.46, 13.01], [-3.73, 9.32, 13.86], [-3.73, 7.46, 15.16], [-1.86, 9.32, 15.16], [-1.86, 7.46, 16.46], [-3.73, 9.32, 17.31], [-1.79, 7.4, 19.2], [-3.81, 9.32, 20.0], [-3.74, 7.48, 21.33], [-5.61, 5.61, 21.3], [-1.96, 7.47, 22.65], [-3.2, 9.41, 23.59], [-9.19, 11.36, 6.84], [-0.1, 1.75, 7.66], [-7.47, 14.89, 8.97], [1.84, 1.85, 8.97], [-9.37, 11.13, 10.26], [0.05, 1.94, 11.13], [-9.32, 11.19, 13.01], [0.0, 1.86, 13.86], [0.0, 0.0, 15.16], [1.86, 1.86, 15.16], [-9.32, 11.19, 16.46], [0.0, 1.86, 17.31], [-9.5, 11.18, 19.24], [-0.03, 1.92, 20.13], [-0.04, 0.06, 21.45], [1.85, 1.91, 21.41], [-9.27, 11.26, 22.61], [-0.57, 1.96, 23.76], [2.0, 3.9, 6.84], [-0.1, 5.47, 7.66], [-0.02, 3.71, 8.97], [1.84, 5.58, 8.97], [1.82, 3.67, 10.26], [0.05, 5.67, 11.13], [1.86, 3.73, 13.01], [0.0, 5.59, 13.86], [0.0, 3.73, 15.16], [1.86, 5.59, 15.16], [1.86, 3.73, 16.46], [0.0, 5.59, 17.31], [1.88, 3.69, 19.25], [-0.09, 5.57, 20.12], [-0.06, 3.73, 21.48], [1.83, 5.61, 21.41], [1.8, 3.86, 22.79], [0.26, 5.56, 23.49], [-1.66, 6.2, 46.81], [-5.85, 10.51, 46.55], [-1.57, 3.96, 46.54], [0.49, 5.66, 46.2], [-8.16, 8.69, 46.3], [-7.45, 11.71, 45.87], [-1.17, 8.27, 46.14], [0.96, 3.31, 45.52], [-5.76, 8.53, 45.29], [-2.25, 2.97, 45.44], [-3.21, 6.33, 45.18], [-3.82, 10.2, 45.27], [-7.28, 8.05, 45.1], [-7.96, 14.13, 44.84], [-4.14, 5.03, 44.79], [-8.09, 12.53, 44.64], [-1.04, 2.2, 44.73], [-9.7, 12.34, 44.53], [-3.13, 3.82, 44.35], [-3.8, 8.33, 43.86], [-7.73, 8.45, 43.55], [-5.13, 5.38, 43.57], [1.05, 3.91, 43.4], [-7.37, 11.99, 43.28], [-0.19, 0.82, 42.9], [-0.95, 5.2, 42.32], [-5.47, 8.02, 42.15], [-2.95, 6.96, 42.03], [-7.08, 7.89, 42.17], [0.3, 4.2, 42.01], [-3.66, 10.03, 41.92], [-7.74, 12.25, 41.74], [-7.61, 13.84, 41.36], [-0.22, 2.84, 41.3], [-1.83, 6.08, 41.31], [-9.28, 11.88, 41.32], [-5.0, 5.68, 41.18], [1.42, 4.84, 41.03], [-7.51, 8.69, 40.83], [-6.7, 11.53, 40.75], [-0.91, 7.07, 40.4], [-2.64, 5.19, 40.2], [-5.28, 9.67, 40.04], [-9.23, 9.86, 39.86], [1.71, 2.71, 39.6], [-2.24, 2.89, 39.42], [-4.88, 7.37, 39.25], [-2.88, 9.21, 39.05], [-0.83, 1.03, 38.7], [-0.02, 3.87, 38.62], [-5.22, 11.46, 38.43], [-2.53, 6.87, 38.27], [-9.43, 11.88, 38.13], [-5.7, 6.48, 38.14], [-7.3, 9.72, 38.15], [-7.36, 13.64, 38.09], [0.22, 0.31, 37.72], [-0.12, 6.27, 37.56], [-7.84, 8.37, 37.43], [-0.43, 4.7, 37.3], [-4.55, 5.7, 37.33], [-2.04, 4.53, 37.22], [-6.59, 7.37, 37.13], [-7.28, 11.66, 36.62], [-0.1, 0.6, 36.15], [-4.92, 12.43, 36.09], [-2.33, 7.28, 36.02], [0.31, 4.18, 35.95], [-3.7, 4.31, 35.49], [-4.38, 8.62, 34.98], [-8.94, 11.45, 34.89], [-6.43, 10.28, 34.77], [-10.54, 11.28, 34.8], [-3.14, 7.61, 34.67], [-7.13, 13.44, 34.54], [-0.01, 4.48, 34.39], [0.12, 6.07, 34.02], [-3.68, 6.26, 33.95], [-5.28, 9.5, 33.96], [-1.55, 4.1, 33.97], [-8.45, 9.1, 33.83], [-2.03, 8.25, 33.68], [0.22, 0.91, 33.48], [1.04, 3.76, 33.4], [-4.36, 10.49, 33.05], [-6.1, 8.61, 32.85], [-8.74, 13.08, 32.69], [-1.5, 2.09, 32.51], [-1.75, 6.12, 32.25], [-5.7, 6.31, 32.07], [-8.33, 10.78, 31.91], [-6.34, 12.63, 31.7], [-4.29, 4.44, 31.35], [-3.47, 7.29, 31.27], [2.51, 3.69, 31.08], [-5.98, 10.29, 30.93], [-1.7, 4.11, 30.78], [-9.14, 9.88, 30.82], [0.4, 1.94, 30.75], [0.39, 5.87, 30.76], [-3.23, 3.73, 30.37], [-3.57, 9.66, 30.16], [-0.1, 0.56, 30.06], [-3.9, 8.08, 29.94], [-8.0, 9.0, 30.13], [-5.52, 8.0, 29.98], [-10.0, 10.76, 29.78], [0.44, 3.94, 29.24], [-3.65, 4.0, 28.81], [2.87, 4.47, 28.66], [-5.88, 10.72, 28.54], [-3.3, 7.44, 28.56], [-7.16, 7.69, 28.29], [-7.54, 12.36, 27.2], [-1.29, 3.62, 27.65], [1.23, 2.39, 27.43], [-2.89, 3.41, 27.48], [-6.71, 10.88, 27.18], [0.71, 5.53, 27.33], [-3.67, 7.98, 27.04], [-3.2, 9.51, 27.0], [-7.8, 9.71, 27.03], [-8.83, 13.06, 26.43], [-5.24, 7.73, 26.8], [-0.81, 1.55, 26.53], [-5.77, 11.1, 25.87], [-3.42, 4.12, 26.13], [-2.9, 7.23, 25.83], [3.03, 3.07, 25.57], [-9.5, 12.0, 25.38], [-4.96, 5.6, 25.73], [-9.58, 9.66, 25.62]], "largest_force_eV_per_A": 0.066}, "notes_on_the_results": {"warnings": ["Alone, the slab of La₂Si₂O₇ has states deep in its gap, as a face that isn't fully reconstructed does. Its bare levels, the dipole and the work may therefore be far from a real surface's, and so may the line-up where the crystals hardly bond.", "The comparison with measurements had no search of the whole zone, and took every spin–orbit shift from r²SCAN, so it doesn't test how the edges of BiOF are found here."]}, "run_times": ["structure search with the learned potential PET-MAD and D3 (240 atoms): 853 s on 16 vCPUs (AMD EPYC).", "r²SCAN+rVV10 potentials and edges of a bulk crystal in our DFT code, 2 runs (6 to 44 atoms): 4 to 11 s each on 16 vCPUs (AMD EPYC).", "HSE06 band edges of a bulk crystal in our DFT code (6 atoms): 6 s on 16 vCPUs (AMD EPYC).", "HSE06 band edges of a bulk crystal in our DFT code (44 atoms): 19 s on 60 vCPUs (AMD EPYC).", "r²SCAN+rVV10 relaxation of a slab in our DFT code, 4 runs (108 to 240 atoms): 331 to 4,099 s each on 16 vCPUs (AMD EPYC, Intel Xeon).", "r²SCAN+rVV10 single point of a slab in our DFT code, 3 runs (108 to 240 atoms): 51 to 510 s each on 16 vCPUs (AMD EPYC, Intel Xeon).", "HSE06 band edges of BiOF, at listed points and over the zone, in our DFT code (6 atoms): 12 s on 16 vCPUs (AMD EPYC).", "HSE06 band edges of BiOF over the zone, without and with spin–orbit coupling, each started from r²SCAN, in our DFT code (6 atoms): 38 s on 16 vCPUs (Intel Xeon).", "HSE06 band edges of La₂Si₂O₇, at listed points and over the zone, in our DFT code (44 atoms): 33 s on 16 vCPUs (Intel Xeon)."]}